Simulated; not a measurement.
{"formula": "Pt4Au", "space_group": "R-3m", "property": "Bader charges", "method": {"name": "r²SCAN, with Bader's analysis of the density", "program": "our DFT code", "known_error": "In our tests on over 100 crystals, our DFT code's and VASP's mean charges of an element differed by 0.01 e in the median, and by about 0.3 e at most, in perchlorates, where our DFT code's match a calculation with all the electrons."}, "notes": ["A Bader charge is not an oxidation state: in a salt it's usually smaller, and in an alloy it also counts how the atoms share the space.", "Our own script averages the atoms' charges, and gives any maximum of the density on a bond between two like atoms of a non-metal or metalloid to those atoms.", "Electrons between the atoms, as in an electride, count as an atom's unless the density has a maximum there.", "The values leave out spin–orbit coupling."], "structure": {"cell": {"a": 2.795, "c": 34.812}, "sites": [["Pt", "6c", 0, 0, 0.1993], ["Pt", "6c", 0, 0, 0.4018], ["Au", "3a", 0, 0, 0]], "relaxed_in": "r²SCAN", "starting_structure": "a guess, made by putting other elements into another crystal's structure, and relaxing or resizing it with learned potentials"}, "values": {"mean_charges_e": {"Pt": -0.01, "Au": 0.04}, "mean_basin_volumes_Å3": {"Pt": 15.6, "Au": 15.9}}, "ground_state": {"method": "r²SCAN", "program": "our DFT code", "energy_above_hull_meV_per_atom": 25, "magnetic_order": "none"}, "run_times": {"this_property": ["Our DFT code, r²SCAN single point with Bader charges (5 atoms, 1,323 k-points): 11 s on 4 vCPUs (AMD EPYC)."]}}